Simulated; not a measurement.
{"formula": "AgAlS2", "space_group": "Pna2_1", "property": "Raman spectrum", "method": {"name": "harmonic modes at Γ, from force constants, Born charges and Raman tensors by perturbation theory in r²SCAN, with Placzek's formula for a powder's areas at 532 nm and 300 K, off resonance", "program": "The DFT code, with our own scripts for the modes, their symmetries and their areas", "known_error": "In our tests on 40 insulators, half of 110 measured Raman lines were met within 1.4%, and nine in ten within 7%; the line of largest area was the one that is measured strongest in 8 of 10 crystals (whose spectra we took from memory), and no efficiency was set against a measured one."}, "notes": ["Strongest means of largest area. Widths aren't calculated, and a narrow line may stand taller.", "Only a few kinds of bond are examined in naming a mode's motion, so it may also stretch others.", "Stability away from Γ wasn't calculated.", "The remaining notes are on the crystal's structure and ground state.", "r²SCAN puts Cu's and Ag's filled d levels too high, so such a compound's gap is typically 0.6 to 1.1 eV too narrow, and can close."], "caution": "Some of these results are doubtful; see the notes after them.", "structure": {"cell": {"a": 6.596, "b": 8.007, "c": 6.456}, "sites": [["Ag", "4a", 0.0853, 0.1262, 0], ["Al", "4a", 0.0702, 0.6255, 0.008], ["S", "4a", 0.0564, 0.6054, 0.6584], ["S", "4a", 0.1012, 0.1437, 0.6075]], "relaxed_in": "r²SCAN", "starting_structure": "a guess, made by putting other elements into another crystal's structure, and relaxing or resizing it with learned potentials"}, "values": {"lines_allowed_by_symmetry": 45, "strongest_line_cm-1": 288, "strongest_line_percent_of_area": 52, "strongest_line_efficiency_1e-9_per_cm_per_sr": 460, "total_efficiency_1e-9_per_cm_per_sr": 890, "lines": [{"frequency_cm-1": 36, "symmetry": "A2", "area_percent_of_strongest": null, "kinetic_energy_and_motion": "Ag 87%"}, {"frequency_cm-1": 39, "symmetry": "A1", "area_percent_of_strongest": null, "kinetic_energy_and_motion": "Ag 84%"}, {"frequency_cm-1": 40, "symmetry": "B1", "area_percent_of_strongest": null, "kinetic_energy_and_motion": "Ag 82%"}, {"frequency_cm-1": 44, "symmetry": "A1", "area_percent_of_strongest": null, "kinetic_energy_and_motion": "Ag 89%"}, {"frequency_cm-1": 49, "symmetry": "B2", "area_percent_of_strongest": null, "kinetic_energy_and_motion": "Ag 89%"}, {"frequency_cm-1": 57, "symmetry": "A2", "area_percent_of_strongest": "<1", "kinetic_energy_and_motion": "Ag 86%"}, {"frequency_cm-1": 62, "symmetry": "A2", "area_percent_of_strongest": "<1", "kinetic_energy_and_motion": "Ag 91%"}, {"frequency_cm-1": 63, "symmetry": "B1", "area_percent_of_strongest": "<1", "kinetic_energy_and_motion": "Ag 86%"}, {"frequency_cm-1": 64, "symmetry": "B2", "area_percent_of_strongest": "<1", "kinetic_energy_and_motion": "Ag 93%"}, {"frequency_cm-1": 90, "symmetry": "B1", "area_percent_of_strongest": 7, "kinetic_energy_and_motion": "Ag 44%, S 30%, Al 26%"}, {"frequency_cm-1": 107, "symmetry": "B2", "area_percent_of_strongest": 6, "kinetic_energy_and_motion": "Ag 44%, S 32%, Al 23%"}, {"frequency_cm-1": 110, "symmetry": "A1", "area_percent_of_strongest": 10, "kinetic_energy_and_motion": "Ag 36%, S 33%, Al 31%"}, {"frequency_cm-1": 129, "symmetry": "A1", "area_percent_of_strongest": 3, "kinetic_energy_and_motion": "S 47%, Al 41%"}, {"frequency_cm-1": 138, "symmetry": "A2", "area_percent_of_strongest": "<1", "kinetic_energy_and_motion": "S 49%, Al 47%"}, {"frequency_cm-1": 162, "symmetry": "A2", "area_percent_of_strongest": 6, "kinetic_energy_and_motion": "S 57%, Al 29%"}, {"frequency_cm-1": 163, "symmetry": "B1", "area_percent_of_strongest": "<1", "kinetic_energy_and_motion": "S 56%, Al 30%"}, {"frequency_cm-1": 194, "symmetry": "B2", "area_percent_of_strongest": 2, "kinetic_energy_and_motion": "S 74%, Al 20%"}, {"frequency_cm-1": 197, "symmetry": "A1", "area_percent_of_strongest": 15, "kinetic_energy_and_motion": "S 86%"}, {"frequency_cm-1": 202, "symmetry": "A2", "area_percent_of_strongest": 6, "kinetic_energy_and_motion": "S 92%"}, {"frequency_cm-1": 209, "symmetry": "B1", "area_percent_of_strongest": 3, "kinetic_energy_and_motion": "S 77%, Al 16%"}, {"frequency_cm-1": 209, "symmetry": "A1", "area_percent_of_strongest": 1, "kinetic_energy_and_motion": "S 67%, Al 22%"}, {"frequency_cm-1": 213, "symmetry": "B1", "area_percent_of_strongest": "<1", "kinetic_energy_and_motion": "S 78%"}, {"frequency_cm-1": 229, "symmetry": "B2", "area_percent_of_strongest": 4, "kinetic_energy_and_motion": "S 66%, Al 31%"}, {"frequency_cm-1": 233, "symmetry": "B2", "area_percent_of_strongest": "<1", "kinetic_energy_and_motion": "S 89%"}, {"frequency_cm-1": 234, "symmetry": "A1", "area_percent_of_strongest": 12, "kinetic_energy_and_motion": "S 78%, Al 16%"}, {"frequency_cm-1": 236, "symmetry": "A2", "area_percent_of_strongest": "<1", "kinetic_energy_and_motion": "S 91%"}, {"frequency_cm-1": 241, "symmetry": "B1", "area_percent_of_strongest": 3, "kinetic_energy_and_motion": "S 86%"}, {"frequency_cm-1": 241, "symmetry": "A2", "area_percent_of_strongest": 6, "kinetic_energy_and_motion": "S 66%, Al 31%"}, {"frequency_cm-1": 246, "symmetry": "B2", "area_percent_of_strongest": 2, "kinetic_energy_and_motion": "S 80%"}, {"frequency_cm-1": 288, "symmetry": "A1", "area_percent_of_strongest": 100, "kinetic_energy_and_motion": "S 99%"}, {"frequency_cm-1": 308, "symmetry": "A2", "area_percent_of_strongest": 2, "kinetic_energy_and_motion": "S 85%"}, {"frequency_cm-1": 332, "symmetry": "B1", "area_percent_of_strongest": "<1", "kinetic_energy_and_motion": "S 86%"}, {"frequency_cm-1": 379, "symmetry": "B2", "area_percent_of_strongest": "<1", "kinetic_energy_and_motion": "S 96%; stretches Al–S"}, {"frequency_cm-1": 412, "symmetry": "B2", "area_percent_of_strongest": "<1", "kinetic_energy_and_motion": "Al 68%, S 32%; stretches Al–S"}, {"frequency_cm-1": 413, "symmetry": "A1", "area_percent_of_strongest": "<1", "kinetic_energy_and_motion": "Al 72%, S 28%; stretches Al–S"}, {"frequency_cm-1": 423, "symmetry": "B2", "area_percent_of_strongest": "<1", "kinetic_energy_and_motion": "Al 61%, S 39%; stretches Al–S"}, {"frequency_cm-1": 431, "symmetry": "A2", "area_percent_of_strongest": "<1", "kinetic_energy_and_motion": "Al 66%, S 34%; stretches Al–S"}, {"frequency_cm-1": 433, "symmetry": "B1", "area_percent_of_strongest": "<1", "kinetic_energy_and_motion": "Al 67%, S 33%; stretches Al–S"}, {"frequency_cm-1": 436, "symmetry": "A1", "area_percent_of_strongest": "<1", "kinetic_energy_and_motion": "S 52%, Al 48%; stretches Al–S"}, {"frequency_cm-1": 438, "symmetry": "B1", "area_percent_of_strongest": "<1", "kinetic_energy_and_motion": "S 53%, Al 47%; stretches Al–S"}, {"frequency_cm-1": 444, "symmetry": "B2", "area_percent_of_strongest": "<1", "kinetic_energy_and_motion": "Al 55%, S 45%; stretches Al–S"}, {"frequency_cm-1": 447, "symmetry": "A2", "area_percent_of_strongest": "<1", "kinetic_energy_and_motion": "S 53%, Al 47%; stretches Al–S"}, {"frequency_cm-1": 450, "symmetry": "A1", "area_percent_of_strongest": "<1", "kinetic_energy_and_motion": "S 54%, Al 46%; stretches Al–S"}, {"frequency_cm-1": 452, "symmetry": "A2", "area_percent_of_strongest": "<1", "kinetic_energy_and_motion": "Al 56%, S 44%; stretches Al–S"}, {"frequency_cm-1": 462, "symmetry": "B1", "area_percent_of_strongest": "<1", "kinetic_energy_and_motion": "Al 55%, S 44%; stretches Al–S"}], "optical_modes_by_where_symmetry_allows_them": {"Raman": "12A2", "Raman and infrared": "11A1 + 11B1 + 11B2"}, "mean_electronic_permittivity": 5.22}, "ground_state": {"method": "r²SCAN", "program": "dft", "energy_above_hull_meV_per_atom": 0, "magnetic_order": "none"}, "notes_on_the_results": {"notes": ["Its lines under 50 cm⁻¹ aren't counted among the strongest, in the shares or in the efficiencies. They lie close to the laser's own line, and their areas go nearly as the inverse square of an unsure frequency. As calculated, and in percent of the strongest line above 50 cm⁻¹, those areas are 9 at 36, 8 at 39, under 1 at 40, 10 at 44 and under 1 at 49 cm⁻¹.", "In the vibration at 288 cm⁻¹, with the largest move of an atom taken as 0.1 Å, the first-order changes of length include +0.05 to +0.06 Å for Al–S (2.25 to 2.27 Å long) and −0.08 to −0.05 Å for Ag–S (2.54 to 2.58 Å long, and changing most at 2.56).", "For the three strongest lines above 50 cm⁻¹, the sites with at least 15% of the kinetic energy are: S1 (52%) and S2 (48%) in the A1 line at 288 cm⁻¹; S1 (81%) in the A1 line at 197 cm⁻¹; S2 (69%) and Al (16%) in the A1 line at 234 cm⁻¹. An element's sites are numbered in the structure's order.", "With a least direct gap of only 2.67 eV in r²SCAN, the Raman strengths are rough, and in our test a gap of 1.2 eV gave ZnO the wrong strongest line. They grow fast as a gap narrows, so any error in the gap shows in them, and a laser of 2.33 eV that is near the real gap, or above it, gives other strengths, by resonance.", "Polar modes are given at their transverse frequencies, with only the Raman area that is scattered within about 15 cm⁻¹ of those. Their longitudinal and oblique waves scatter at other frequencies, up to 496 cm⁻¹, and are left out of the lines, the total and the shares."]}, "run_times": {"this_property": ["r²SCAN DFPT Γ-point phonons, permittivity and Born charges with their ground state (16 atoms, 48 k-points, further k-points of its own for the field's response): 67 s on 16 vCPUs (AMD EPYC).", "r²SCAN DFPT Raman tensors and χ⁽²⁾ with their ground state (16 atoms, 48 k-points, 180-point k-mesh for the density and further k-points of its own for the field's response): 2.2 min on 16 vCPUs (AMD EPYC).", "Together these used 53 vCPU-minutes."]}}